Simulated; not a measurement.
{"series": "Single impacts of F at 25 eV on bare Mo(110), along the normal", "what_changes": "the aim", "about": "These values are gathered from the members' own records, and the series may have further members that aren't given here. A pair of members is compared in the methods that have both. The methods disagree on it if two put it in opposite orders, each by more than any stated margin, and it's otherwise too close to tell if one is within that margin. Signs are counted likewise. A percentage is null where the mean size is within the margin. Agreement between methods doesn't show that they're right.", "quantities": [{"quantity": "the share of its energy that the projectile takes away, in %", "methods_and_checks": ["Each value is from one trajectory of a neutral atom into a slab at rest, by Born–Oppenheimer dynamics in VASP in the functional that is named. It hasn't been checked against measurements. The periodic cells are small, which can change what leaves and the damage. Such cells were tested against much larger ones with Ar, on a learned potential. Where either cell lost an atom off its top, both lost as many in about 70%. The counts of broken bonds differed by 28% of their mean. Bonds are judged by distance."], "members": [{"member": "a point 0.1 Å from the highest Mo atom", "note": "In r²SCAN: The F is reflected, and keeps 11.69 eV (46.8% of its energy). Nothing else leaves within 294 fs. No bond is left broken or new.", "r²SCAN": 46.8}, {"member": "point 1 of an evenly scattered sequence", "note": "In r²SCAN: The F is reflected, and keeps 10.04 eV (40.1% of its energy). Nothing else leaves within 326 fs. No bond is left broken or new.", "r²SCAN": 40.1}]}, {"quantity": "the projectile's greatest depth beneath the host's highest atom, in Å", "methods_and_checks": ["Each value is from one trajectory of a neutral atom into a slab at rest, by Born–Oppenheimer dynamics in VASP in the functional that is named. It hasn't been checked against measurements."], "members": [{"member": "a point 0.1 Å from the highest Mo atom", "r²SCAN": -1.13}, {"member": "point 1 of an evenly scattered sequence", "r²SCAN": -0.51}]}, {"quantity": "the greatest kinetic energy of any of the slab's atoms, in eV", "methods_and_checks": ["Each value is from one trajectory of a neutral atom into a slab at rest, by Born–Oppenheimer dynamics in VASP in the functional that is named. It hasn't been checked against measurements."], "members": [{"member": "a point 0.1 Å from the highest Mo atom", "r²SCAN": 13.35}, {"member": "point 1 of an evenly scattered sequence", "r²SCAN": 6.9}]}, {"quantity": "the potential energy at the step with the greatest force on the projectile, in eV", "methods_and_checks": ["Single points in VASP on structures from one r²SCAN trajectory for each member, counted from the slab at rest and the projectile far away. All the methods share those structures, and what an impact leaves is partly chance, so their agreement doesn't make a jump between members a trend. No such energy has been checked against a measurement."], "members": [{"member": "a point 0.1 Å from the highest Mo atom", "r²SCAN": 20.87, "r²SCAN+rVV10": 20.77, "PBEsol": 20.06, "RPBE": 21.49}, {"member": "point 1 of an evenly scattered sequence", "r²SCAN": 10.8, "r²SCAN+rVV10": 10.69, "PBEsol": 10.06, "RPBE": 11.48}], "agreement": {"margin": 0.2, "all methods": {"on_each_member's_sign": {"agree": 2, "disagree": 0}, "on_each_pair's_order": {"agree": 1, "disagree": 0}}, "r²SCAN+rVV10 against r²SCAN": {"on_each_member's_sign": {"agree": 2, "disagree": 0}, "on_each_pair's_order": {"agree": 1, "disagree": 0}, "mean_difference": -0.105, "mean_absolute_difference_as_percent_of_the_mean_size": 0.7, "mean_absolute_difference_in_changes_between_members_as_percent_of_their_mean_size": 0.1}, "PBEsol against r²SCAN": {"on_each_member's_sign": {"agree": 2, "disagree": 0}, "on_each_pair's_order": {"agree": 1, "disagree": 0}, "mean_difference": -0.775, "mean_absolute_difference_as_percent_of_the_mean_size": 4.9, "mean_absolute_difference_in_changes_between_members_as_percent_of_their_mean_size": 0.7}, "RPBE against r²SCAN": {"on_each_member's_sign": {"agree": 2, "disagree": 0}, "on_each_pair's_order": {"agree": 1, "disagree": 0}, "mean_difference": 0.65, "mean_absolute_difference_as_percent_of_the_mean_size": 4.1, "mean_absolute_difference_in_changes_between_members_as_percent_of_their_mean_size": 0.6}}}]}